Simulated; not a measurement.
{"reaction": "Pt(CH3)CpI2 + HI → PtCpI3 + CH4", "what": "Protolysis in the gas: the I of HI takes the place of CH3 on Pt, and that leaves with its H.", "abbreviations": {"Cp": "cyclopentadienyl, C5H5"}, "about": "One reaction of two uncharged molecules in the gas. The first is a precursor for atomic layer or chemical vapour deposition, a fragment of one or the product of its earlier exchanges, and the other a co-reactant, etchant, by-product or radical that it may meet. Such reactions run where doses overlap, and are only analogues of those on a surface. The reaction was listed by rule, so the same pair may react faster in another way, and its molecules may never have been made. Each is taken as a monomer, though some, such as BH3 and many of Al's, dimerise. Formulas show which atoms are joined, and no multiple bonds.", "method": {"program": "PySCF 2.15.1, in Gaussian basis sets with density fitting. Elements beyond Kr have scalar-relativistic core potentials, and lighter ones no relativity.", "search": "The learned potential OrbMol-v2 searched each molecule's shapes, conformers and spins. It sought the path from random guesses with the bonds half made, and by drawing the free molecules together, and followed each saddle down on both sides. Isomers of one complex are taken to interconvert freely.", "structures": "The lowest few forms of each molecule and the lowest path's saddles were relaxed in ωB97X-D3(BJ), in def2-TZVP with def2-SVP on C and H. So were that path's intermediates, and the reactants' complex and the deepest one where the potential binds them by over 34 kJ/mol, in one whole spin. That functional also gave the harmonic vibrations (by finite differences), the dipoles, the Mayer bond orders and the Hirshfeld charges, whose free atoms are spherical, spin-restricted Hartree–Fock ones.", "energies": "Single points on those structures in def2-TZVPD, with no counterpoise correction. ωB97M-V is the main method, and each molecule has the spin that is lowest in it. Open shells are unrestricted, and so is a singlet saddle, pair's complex or molecule with a partly filled d shell, where ωB97X-D3(BJ) finds that lower. Those states were tested for stability only in that functional, from which the others start. The d⁰ molecules of Cr, Ru and Os were tested too, unless a doubt says otherwise, but are taken as open shells only where all four functionals prefer that by 8 kJ/mol or more, since exact exchange favours it. Other singlet molecules are restricted and untested. r²SCAN has no exact exchange, and usually puts barriers too low. Spin–orbit coupling is left out, but for the levels of free O, OH and halogen atoms, which are from separate first-order PBE0 runs in our DFT code.", "thermal_terms": "Ideal gases at 1 bar, of rigid rotors with unscaled harmonic vibrations, each in one conformer. The entropy of modes under about 100 cm⁻¹ is damped by Grimme's formula. All the methods share these terms.", "rates": "Transition-state theory from the free reactants over each saddle, with Eckart's tunnelling. That is in series with their meeting, as hard spheres 5 Å across, and with the products' parting, by detailed balance with such a meeting (or for a single product, with its falling apart at kT/h). They're forward rates, in the limit of high pressure, with any complex in a steady state. An error of 10 kJ/mol changes one eightfold at 300 °C. The shared entropies' error can be tenfold too, and isn't in the spread."}, "known_errors": ["Against measurements on small molecules, ωB97M-V missed three of our five marks. Its reaction enthalpies are off by 7 kJ/mol on average (8%) in 27 cases with no transition metal, which passed, and by 20 (24%) in 14 with one, which missed. Its 16 rates of abstraction are off threefold on average, which passed. Its 12 other rates are off twentyfold, and their changes between like cases by 106%, which missed. The worst are its only two of transition metals: Ti(NMe2)4 with NH3 is ten million times too slow, for no known reason, and Fe(CO)4 with H2, which changes spin, 20,000 times too fast. Its 20 activation energies are off by 7 kJ/mol (42%), which missed. In that order CCSD(T), which lacks that Ti case, is off by 6%, 16%, elevenfold, eightfold and 21%. Four more cases have no calculated rate. Nearly all the rates are of silanes and germanes, and none is of Mo, W, Ru, Rh or Ir, nor of an exchange between centres, a silylation, an addition to an oxo or a transfer of O.", "In 47 random cases with a rate, most of them small, a separate search from other random starts gave one over ten times higher in 1 (2%), by 300,000 times, and over ten times lower in 2.", "DFT refines only the potential's lowest saddle for a stage, unless that fails. "], "molecules": {"Pt(CH3)CpI2": {"spin": "singlet", "reacting_bonds": ["Pt–C 2.06 Å, order 0.90"], "charges_e": ["Pt +0.41"], "dipole_D": 6.54, "symmetry_number": 1}, "HI": {"spin": "singlet", "reacting_bonds": ["H–I 1.61 Å, order 0.99"], "dipole_D": 0.51, "symmetry_number": 1}, "PtCpI3": {"spin": "singlet", "reacting_bonds": ["Pt–I 2.58 Å, order 0.84"], "charges_e": ["Pt +0.37"], "dipole_D": 7.4, "symmetry_number": 1}, "CH4": {"spin": "singlet", "reacting_bonds": ["H–C 1.10 Å, order 1.00"], "dipole_D": 0.0, "symmetry_number": 12}}, "reaction_enthalpy_at_298_K_kJ_mol": {"ωB97M-V": -77.6, "PW6B95-D3(BJ)": -89.9, "PBE0-D3(BJ)": -82.8, "r²SCAN-D4": -77.9, "range": "12.3 kJ/mol, 15% of their mean size", "signs": "agree"}, "of_which_zero_point_kJ_mol": 6.4, "reaction_entropy_at_298_K_J_mol_K": -1.1, "ωB97M-V_reaction_free_energy_at_1_bar_kJ_mol": {"100 °C": -76.7, "200 °C": -75.7, "300 °C": -74.4, "400 °C": -72.9}, "paths": [{"whole_spin": "singlet", "tries": 216, "path": "The lowest that one search found. A lower one may exist.", "another_search": "Those tries were in two searches, and the other's path is 0.2 powers of ten slower at 300 °C in ωB97M-V.", "stages": [{"saddle_between": "the reactants' complex and the products' complex, by descents in DFT", "imaginary_mode_cm-1": "748i", "enthalpy_over_the_free_reactants_at_298_K_kJ_mol": {"ωB97M-V": 142.3, "PW6B95-D3(BJ)": 130.1, "PBE0-D3(BJ)": 121.9, "r²SCAN-D4": 124.3, "range": "20.4 kJ/mol, 16% of their mean size", "signs": "agree"}, "of_which_zero_point_kJ_mol": -0.8, "entropy_at_298_K_J_mol_K": -146.6, "parting": ["Pt–C 2.25 Å, order 0.58", "H–I 2.22 Å, order 0.44"], "forming": ["Pt–I 3.78 Å, order 0.09", "H–C 1.31 Å, order 0.45"], "other_bonds_between_the_two": ["Pt–H 1.98 Å, order 0.14"], "charge_on_the_first_reactants_atoms_e": 0.45, "structure_Å": "Pt 0.00 0.00 0.00; C -1.42 1.61 -0.66; H -0.73 2.46 -0.70; H -2.11 1.71 -1.52; H -2.05 1.60 0.24; C 0.34 -1.52 1.57; H 0.83 -1.26 2.50; C -1.07 -1.47 1.31; H -1.85 -1.20 2.03; C -1.27 -1.85 -0.06; H -2.21 -1.85 -0.61; C 0.00 -2.12 -0.65; H 0.15 -2.38 -1.70; C 1.00 -1.90 0.36; H 2.08 -2.01 0.22; I 1.79 0.82 -1.68; I 0.82 1.79 1.71; I -1.83 -0.56 -3.26; H -1.24 0.57 -1.44"}]}], "rates": {"°C": [100, 200, 300, 400], "log10_rate_constant_cm3_per_molecule_and_s": {"ωB97M-V": [-33.9, -29.7, -26.9, -24.9], "PW6B95-D3(BJ)": [-32.2, -28.3, -25.7, -23.9], "PBE0-D3(BJ)": [-31.1, -27.4, -25.0, -23.3], "r²SCAN-D4": [-31.4, -27.7, -25.2, -23.5], "range": [2.8, 2.3, 1.9, 1.6]}, "ωB97M-V_log10_chance_per_collision": [-24.2, -20.0, -17.3, -15.3], "ωB97M-V_limited_at_300_°C_by": "a saddle", "ωB97M-V_tunnelling_factor_at_the_highest_saddle": [1.5, 1.3, 1.2, 1.1]}, "run_times": ["search over shapes, conformers and spins, with the learned potential OrbMol-v2, 4 runs (2 to 17 atoms): 7 to 103 s each on 4 vCPUs (AMD EPYC, Intel Xeon).", "ωB97X-D3(BJ) relaxations and vibrations, and single points in four functionals, in PySCF, 2 runs (14 to 17 atoms): 3,683 to 3,827 s each on 8 vCPUs (AMD EPYC).", "ωB97X-D3(BJ) relaxations and vibrations, and single points in four functionals, in PySCF, 2 runs (2 to 5 atoms): 11 to 15 s each on 4 vCPUs (AMD EPYC).", "search for a reaction's path, with the learned potential OrbMol-v2, 2 runs (19 atoms): 513 to 880 s each on 16 vCPUs (AMD EPYC, Intel Xeon).", "ωB97X-D3(BJ) saddle search and vibrations, and single points in four functionals, in PySCF, 3 runs (19 atoms): 3,679 to 19,999 s each on 16 vCPUs (AMD EPYC).", "ωB97X-D3(BJ) relaxation of a complex, in PySCF (19 atoms): 1,281 s on 16 vCPUs (Intel Xeon)."]}